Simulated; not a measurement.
{"material": "P-3m1 SnSe₂(0001) on I4/mmm Bi₂O₂Se(101)", "family": "junctions of semiconductors and insulators", "design": {"substrate": "Bi2O2Se", "film": "SnSe2", "fit": 1}, "method": "One abrupt interface between two stoichiometric slabs in vacuum, at 0 K, with the film strained to the substrate. Indices are on the axes of each space group's standard setting. Each crystal was relaxed beforehand in r²SCAN+rVV10 in VASP. The learned potential PET-MAD ranked its faces and endings, and with D3 chose the arrangement, and but for magnetic metals and some other magnets set the film's thinning and inner displacements and each slab's far face, which DFT holds as they are. r²SCAN+rVV10 in our DFT code (PAW, 480 eV, dipole correction) relaxed up to 6 Å on each side of the interface, and the same atoms of each slab alone, for up to three pairs of endings. The values are those of the pair with the highest work of separation less the cost of its two cuts, which is the potential's less what the bare slabs gain in DFT. Band edges are those of the unstrained bulk crystals in HSE06, plus any spin–orbit shift, lined up by the atoms' potentials in each slab's middle, and followed to the interface along any field there. The spin–orbit shifts of Bi₂O₂Se are HSE06's own, on that build. They're how far the whole zone's edges move, against the mean potential, when the coupling is turned on. The spin–orbit shifts of SnSe₂ are from r²SCAN in VASP.", "check_against_measurements": {"summary": "The valence offsets were compared with published measurements on 103 pairs, whatever face was measured, and the conduction offsets on 40, many of them derived from measured gaps. They were 0.91 and 0.93 eV off (root mean square). Half of the valence offsets were within 0.38 eV, but 19 missed by over 1 eV, and the worst by 3.9 eV. Sorted afterwards, those with a face that is said to be made neutral by a partly filled plane, or with a warning of a field, did no better than predicting no change, and those with a gap of over 6 eV were about 1.2 eV off. The work and the dipole are unchecked. About a fifth of the library was added after this comparison: most of its magnets, ordered alloys and semimetals, every crystal of over 24 atoms, and those with Pr, Nd or a noble gas.", "properties": {"valence offset": {"bar": "missed, with a mean error in a change of 0.92 eV, against a bar of 0.35 and 1.76 for predicting no change", "least_change_taken_as_resolved": "0.95 eV"}, "conduction offset": {"bar": "missed, with a mean error in a change of 0.70 eV, against a bar of 0.35 and 1.42 for predicting no change", "least_change_taken_as_resolved": "0.95 eV"}}}, "known_limit": "Our DFT code often warns that a k-mesh, which is shifted off Γ, lacks the crystal's symmetry. For 107 bulk crystals with that warning, the HSE06 gaps were within 0.1 eV of VASP's. Its effect on the slabs is untested.", "warnings": ["Nothing tests how far the two crystals would react in time, or whether this interface could be grown. Other faces, endings or oxygen contents can give very different values."], "caution": "Some of these results are doubtful; see the notes after them.", "substrate": {"formula": "Bi2O2Se", "space_group": "I4/mmm", "lattice_lengths_A": [3.884, 3.884, 12.224], "face": "(101)", "cells_in_the_ending": 1, "outer_planes_before_relaxing": "Bi, O at 0.4 Å, Se at 1.3 Å, O at 2.2 Å", "on_the_relaxed_bare_face": "each element's outermost atom lies at a depth of 0.0 Å for Bi, 0.2 Å for O and 1.1 Å for Se", "hse06_gap_eV": 0.86, "r2scan_rvv10_gap_without_spin_orbit_coupling_eV": 0.85, "spin_orbit_coupling_included": true, "bare_ionisation_energy_eV": 4.83, "bare_electron_affinity_eV": 3.98}, "film": {"formula": "SnSe2", "space_group": "P-3m1", "lattice_lengths_A": [3.835, 3.835, 6.22], "face": "(0001)", "cells_in_the_ending": 1, "outer_planes_before_relaxing": "Se, Sn at 1.6 Å", "on_the_relaxed_bare_face": "each element's outermost atom lies at a depth of 0.0 Å for Se and 1.6 Å for Sn", "note": "The lattice lengths are the unstrained crystal's, and the bare levels the strained film's.", "hse06_gap_eV": 1.25, "r2scan_rvv10_gap_without_spin_orbit_coupling_eV": 0.89, "spin_orbit_coupling_included": true, "bare_ionisation_energy_eV": 6.4, "bare_electron_affinity_eV": 5.15}, "fit": "4 cells of SnSe₂(0001) on 2 of Bi₂O₂Se(101), with [11-20] along [010], in 49.8 Å² and 108 atoms; the film is strained by +1.3% and −3.4% in the plane and +1.8% along its normal", "values": {"valence_offset_eV": -0.83, "conduction_offset_eV": -0.43, "work_of_separation_J_per_m2": 0.32, "shortest_distance_across_A": 3.3, "interface_dipole_eV": 0.73, "alignment": "staggered (type II), with the lower conduction edge in SnSe₂ and the higher valence edge in Bi₂O₂Se"}, "standard_errors": {"valence_offset_eV": 0.2, "conduction_offset_eV": 0.2, "interface_dipole_eV": 0.2}, "definitions": {"valence_offset_eV": "The film's valence edge less the substrate's.", "conduction_offset_eV": "The film's conduction edge less the substrate's.", "work_of_separation_J_per_m2": "The energy to part the interface into two relaxed slabs, with the film still strained.", "shortest_distance_across_A": "The shortest distance between an atom of the substrate and one of the film.", "interface_dipole_eV": "How far joining raises the film's levels against the substrate's, from where a common vacuum level puts them.", "standard_errors": "Rough allowances for tied endings, a field in a slab, charge in r²SCAN's bands or a semimetal's gap on the k-mesh. They aren't statistical, and leave out the method's own error."}, "search": ["the learned potential PET-MAD, with D3's dispersion, relaxed 32 placings, and has a work of separation of 0.41 J/m² for this one", "Bi₂O₂Se ends, before relaxing and in one cell of its face, in Bi, O at 0.4 Å, Se at 1.3 Å, O at 2.2 Å", "SnSe₂ ends, before relaxing and in one cell of its face, in Se, Sn at 1.6 Å"], "other_endings": [], "bonding": "shortest distance across 3.30 Å (Se–O, the film's atom first); contacts within 1.17 times their covalent radii and 0.7 Å of both atoms' shortest: none", "structure": {"cell_A": [[3.884, 0.0, 0.0], [0.0, 12.826, 0.0], [0.0, 0.0, 60.48]], "symbols": "Bi O Se O Bi Bi O Se O Bi Bi O Se O Bi Bi O Se O Bi Bi O Se O Bi Bi O Se O Bi Bi O Se O Bi Bi O Se O Bi Bi O Se O Bi Bi O Se O Bi Bi O Se O Bi Bi O Se O Bi Se Sn Se Se Sn Se Se Sn Se Se Sn Se Se Sn Se Se Sn Se Se Sn Se Se Sn Se Se Sn Se Se Sn Se Se Sn Se Se Sn Se Se Sn Se Se Sn Se Se Sn Se Se Sn Se", "substrate_atoms": 60, "positions_from_the_learned_potential_A": [[3.87, 1.36, 7.43], [1.94, 2.59, 7.61], [0.01, 5.84, 8.53], [3.88, 2.23, 9.41], [1.94, 3.43, 9.62], [3.88, 0.46, 11.0], [1.94, 1.75, 11.29], [3.88, 4.71, 12.21], [3.88, 1.2, 13.14], [1.94, 2.41, 13.52], [1.94, 5.83, 14.6], [1.94, 0.62, 14.99], [3.88, 3.53, 15.91], [3.88, 0.03, 16.84], [1.94, 1.23, 17.22], [1.94, 4.65, 18.31], [3.88, 5.85, 18.69], [3.88, 2.35, 19.61], [1.94, 5.27, 20.54], [1.94, 0.05, 20.92], [1.94, 3.48, 22.01], [3.88, 4.68, 22.39], [3.87, 1.17, 23.24], [1.93, 4.12, 24.22], [3.87, 5.4, 24.54], [1.92, 2.46, 25.93], [3.86, 3.65, 26.1], [3.87, 0.04, 26.95], [1.92, 3.32, 27.9], [3.85, 4.55, 28.12], [1.93, 7.77, 7.43], [3.88, 9.01, 7.61], [1.95, 12.25, 8.53], [1.94, 8.64, 9.41], [3.88, 9.84, 9.62], [1.94, 6.87, 11.0], [0.0, 8.17, 11.29], [1.94, 11.12, 12.21], [1.94, 7.62, 13.14], [3.88, 8.82, 13.52], [3.88, 12.24, 14.6], [3.88, 7.03, 14.99], [1.94, 9.94, 15.91], [1.94, 6.44, 16.84], [3.88, 7.64, 17.22], [3.88, 11.06, 18.31], [1.94, 12.27, 18.69], [1.94, 8.77, 19.61], [3.88, 11.68, 20.54], [3.88, 6.47, 20.92], [3.88, 9.89, 22.01], [1.94, 11.09, 22.39], [1.94, 7.58, 23.23], [0.01, 10.54, 24.21], [1.98, 11.82, 24.54], [0.03, 8.86, 25.89], [1.97, 10.05, 26.08], [1.94, 6.47, 26.93], [0.03, 9.7, 27.88], [2.01, 10.92, 28.1], [3.14, 7.44, 53.05], [1.2, 8.51, 51.47], [1.2, 6.36, 49.88], [3.13, 7.41, 46.83], [1.19, 8.48, 45.24], [1.19, 6.34, 43.64], [3.13, 7.41, 40.49], [1.19, 8.48, 38.9], [1.19, 6.34, 37.31], [3.13, 7.36, 34.25], [1.19, 8.43, 32.7], [1.2, 6.29, 31.08], [1.2, 4.23, 53.05], [3.14, 5.3, 51.47], [3.15, 3.16, 49.88], [1.19, 4.2, 46.83], [3.13, 5.27, 45.24], [3.14, 3.13, 43.64], [1.19, 4.2, 40.49], [3.13, 5.27, 38.9], [3.14, 3.13, 37.31], [1.21, 4.17, 34.26], [3.16, 5.22, 32.68], [3.16, 3.07, 31.09], [3.14, 1.03, 53.05], [1.2, 2.09, 51.47], [1.2, 12.78, 49.88], [3.13, 0.99, 46.83], [1.19, 2.06, 45.24], [1.19, 12.75, 43.64], [3.13, 0.99, 40.49], [1.19, 2.06, 38.9], [1.19, 12.75, 37.31], [3.13, 0.96, 34.26], [1.19, 2.02, 32.71], [1.18, 12.7, 31.09], [1.2, 10.65, 53.05], [3.14, 11.71, 51.47], [3.15, 9.57, 49.88], [1.19, 10.61, 46.83], [3.13, 11.68, 45.24], [3.14, 9.55, 43.64], [1.19, 10.61, 40.49], [3.13, 11.68, 38.9], [3.14, 9.55, 37.31], [1.17, 10.58, 34.27], [3.11, 11.63, 32.69], [3.1, 9.49, 31.09]], "relaxed_positions_A": [[3.87, 1.36, 7.43], [1.94, 2.59, 7.61], [0.01, 5.84, 8.53], [3.88, 2.23, 9.41], [1.94, 3.43, 9.62], [3.88, 0.46, 11.0], [1.94, 1.75, 11.29], [3.88, 4.71, 12.21], [3.88, 1.2, 13.14], [1.94, 2.41, 13.52], [1.94, 5.83, 14.6], [1.94, 0.62, 14.99], [3.88, 3.53, 15.91], [3.88, 0.03, 16.84], [1.94, 1.23, 17.22], [1.94, 4.65, 18.31], [3.88, 5.85, 18.69], [3.88, 2.35, 19.61], [1.94, 5.27, 20.54], [1.94, 0.05, 20.92], [1.94, 3.48, 22.01], [3.88, 4.68, 22.39], [3.88, 1.16, 23.28], [1.94, 4.13, 24.25], [3.87, 5.41, 24.52], [1.93, 2.49, 25.94], [3.87, 3.66, 26.12], [3.88, 0.03, 27.05], [1.92, 3.31, 27.94], [3.87, 4.56, 28.12], [1.93, 7.77, 7.43], [3.88, 9.01, 7.61], [1.95, 12.25, 8.53], [1.94, 8.64, 9.41], [3.88, 9.84, 9.62], [1.94, 6.87, 11.0], [0.0, 8.17, 11.29], [1.94, 11.12, 12.21], [1.94, 7.62, 13.14], [3.88, 8.82, 13.52], [3.88, 12.24, 14.6], [3.88, 7.03, 14.99], [1.94, 9.94, 15.91], [1.94, 6.44, 16.84], [3.88, 7.64, 17.22], [3.88, 11.06, 18.31], [1.94, 12.27, 18.69], [1.94, 8.77, 19.61], [3.88, 11.68, 20.54], [3.88, 6.47, 20.92], [3.88, 9.89, 22.01], [1.94, 11.09, 22.39], [1.94, 7.57, 23.27], [0.01, 10.56, 24.23], [1.96, 11.83, 24.51], [0.01, 8.89, 25.9], [1.95, 10.06, 26.1], [1.94, 6.46, 27.01], [0.02, 9.68, 27.9], [1.96, 10.92, 28.1], [3.14, 7.43, 53.11], [1.2, 8.49, 51.53], [1.2, 6.35, 49.94], [3.13, 7.4, 46.89], [1.19, 8.47, 45.3], [1.19, 6.33, 43.71], [3.13, 7.4, 40.55], [1.19, 8.47, 38.96], [1.19, 6.33, 37.37], [3.14, 7.33, 34.27], [1.2, 8.4, 32.7], [1.2, 6.25, 31.07], [1.2, 4.22, 53.11], [3.14, 5.29, 51.53], [3.14, 3.15, 49.94], [1.19, 4.19, 46.89], [3.13, 5.26, 45.3], [3.13, 3.12, 43.71], [1.19, 4.19, 40.55], [3.13, 5.26, 38.96], [3.13, 3.12, 37.37], [1.21, 4.15, 34.28], [3.15, 5.18, 32.67], [3.14, 3.01, 31.1], [3.14, 1.02, 53.11], [1.2, 2.08, 51.53], [1.2, 12.77, 49.94], [3.13, 0.98, 46.89], [1.19, 2.05, 45.3], [1.19, 12.74, 43.71], [3.13, 0.98, 40.55], [1.19, 2.05, 38.96], [1.19, 12.74, 37.37], [3.13, 0.92, 34.29], [1.19, 1.99, 32.72], [1.18, 12.67, 31.1], [1.2, 10.64, 53.11], [3.14, 11.7, 51.53], [3.14, 9.56, 49.94], [1.19, 10.6, 46.89], [3.13, 11.67, 45.3], [3.13, 9.53, 43.71], [1.19, 10.6, 40.55], [3.13, 11.67, 38.96], [3.13, 9.53, 37.37], [1.17, 10.55, 34.28], [3.12, 11.6, 32.69], [3.13, 9.44, 31.1]], "largest_force_eV_per_A": 0.012}, "notes_on_the_results": {"warnings": ["In r²SCAN's narrower gaps the two crystals' bands overlap, so charge that passes between them may make the offsets too small.", "The comparison with measurements had no search of the whole zone, and took every spin–orbit shift from r²SCAN, so it doesn't test how the edges of Bi₂O₂Se are found here."]}, "run_times": ["structure search with the learned potential PET-MAD and D3 (108 atoms): 169 s on 16 vCPUs (AMD EPYC).", "r²SCAN+rVV10 potentials and edges of a bulk crystal in our DFT code, 2 runs (3 to 5 atoms): 5 s each on 16 vCPUs (AMD EPYC, Intel Xeon).", "HSE06 band edges of a bulk crystal in our DFT code, 2 runs (3 to 5 atoms): 6 s each on 16 vCPUs (AMD EPYC).", "r²SCAN+rVV10 relaxation of a slab in our DFT code, 3 runs (48 to 108 atoms): 35 to 678 s each on 16 vCPUs (AMD EPYC, Intel Xeon).", "r²SCAN+rVV10 single point of a slab in our DFT code, 3 runs (48 to 108 atoms): 36 to 246 s each on 16 vCPUs (AMD EPYC, Intel Xeon).", "HSE06 band edges of Bi₂O₂Se, at listed points and over the zone, in our DFT code (5 atoms): 14 s on 16 vCPUs (AMD EPYC).", "HSE06 band edges of Bi₂O₂Se over the zone, without and with spin–orbit coupling, each started from r²SCAN, in our DFT code (5 atoms): 34 s on 16 vCPUs (Intel Xeon).", "HSE06 band edges of SnSe₂, at listed points and over the zone, in our DFT code (3 atoms): 13 s on 16 vCPUs (AMD EPYC)."]}